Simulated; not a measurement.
{"formula": "K2Pd(SO4)2", "space_group": "P-1", "property": "orbital make-up of the electronic states", "method": {"name": "r²SCAN, with Löwdin's projections of the states", "program": "our DFT code", "known_error": "In our tests on 61 crystals, our DFT code and VASP agreed within 0.05 eV on a centre and 1 point on a share nine times in ten, but another choice of orbitals often changes a share by 10 to 60% of itself, and typically moves a centre by 0.1 eV, or by 0.3 for an early metal's d and 0.7 for a metal's p."}, "notes": ["Our DFT code projects the states on free atoms' orbitals, made orthogonal by Löwdin's method, and our own script averages over energy, so counts and shares are approximate.", "A shell's centre is the mean energy of the middle 80% of its filled states, over all its element's atoms, and its marks are the means around their 10% and 90% points. Its count includes its share of the bonds, so a formally empty shell has one too.", "What a shell has below the lowest energy that is counted, as in the 2s bands of N, O and F, is left out, so its count can be short.", "Energies are from the valence-band top, and states are counted down to −12 eV, or −17 for K 3p. A shell may have gaps between its marks, so its centre is a mean and needn't be a level. Weight in a distant band can pull a mark far out, and the centre too.", "The shares of the highest filled and the lowest empty state are means over any states that are degenerate with them. Those within 0.3 eV can differ, since a flatter band nearby can outweigh that state.", "The rest of the states lies in shells that aren't named, such as most elements' outer s, or in no orbital, as between the atoms. Most metals' empty p shells aren't projected on, so their neighbours' counts and shares take in part of that weight.", "The remaining notes are on the crystal's structure and ground state.", "In our tests on compounds of Rh, Ir, Pd, Pt or Au with oxygen or a halogen, the gap in r²SCAN was typically 30 to 50% narrower than HSE06's, which may itself be too wide."], "values": {"filled_shells": {"K 3p": {"electrons_per_atom": 6.0, "centre_eV": -11.64, "lower_mark_eV": -11.7, "upper_mark_eV": -11.6}, "Pd 4d": {"electrons_per_atom": 8.6, "centre_eV": -1.25, "lower_mark_eV": -5.2, "upper_mark_eV": -0.1}, "S 3p": {"electrons_per_atom": 1.2, "centre_eV": -6.85, "lower_mark_eV": -7.9, "upper_mark_eV": -4.2}, "O 2p": {"electrons_per_atom": 4.9, "centre_eV": -3.7, "lower_mark_eV": -7.7, "upper_mark_eV": -1.2}}, "shares_within_0.3_eV_of_the_valence_band_top_percent": {"Pd 4d": 62, "O 2p": 33, "the rest": 5}, "shares_within_0.3_eV_of_the_conduction_band_bottom_percent": {"Pd 4d": 55, "O 2p": 33, "S 3p": 2, "the rest": 10}, "shares_of_the_highest_filled_state_percent": {"Pd 4d": 63, "O 2p": 31, "the rest": 6}, "shares_of_the_lowest_empty_state_percent": {"Pd 4d": 55, "O 2p": 32, "S 3p": 3, "the rest": 10}}, "structure": {"cell": {"a": 4.935, "b": 6.888, "c": 7.079, "alpha": 75.77, "beta": 83.42, "gamma": 68.19}, "sites": [["K", "2i", 0.3459, 0.3226, 0.2968], ["Pd", "1a", 0, 0, 0], ["S", "2i", 0.3942, 0.2599, 0.7961], ["O", "2i", 0.2124, 0.2058, 0.9745], ["O", "2i", 0.2461, 0.4787, 0.6887], ["O", "2i", 0.336, 0.7371, 0.122], ["O", "2i", 0.4669, 0.1025, 0.677]], "relaxed_in": "r²SCAN", "starting_structure": "a guess, made by putting other elements into another crystal's structure, and relaxing or resizing it with learned potentials"}, "ground_state": {"method": "r²SCAN", "program": "our DFT code", "energy_above_hull_meV_per_atom": 0, "magnetic_order": "none"}, "notes_on_the_results": {"notes": ["The highest energy at which K 3p holds most of the states is −11.53 eV, and the next band begins 1.25 eV above that."]}, "run_times": {"this_property": ["Our DFT code, r²SCAN single point with density of states (13 atoms, 96 k-points, 864-point k-mesh for the density of states): 21 s on 16 vCPUs (AMD EPYC)."]}}